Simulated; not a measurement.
{"formula": "Ba3Y2MoO9", "space_group": "C2/c", "property": "orbital make-up of the electronic states", "method": {"name": "r²SCAN, with Löwdin's projections of the states", "program": "our DFT code", "known_error": "In our tests on 61 crystals, our DFT code and VASP agreed within 0.05 eV on a centre and 1 point on a share nine times in ten, but another choice of orbitals often changes a share by 10 to 60% of itself, and typically moves a centre by 0.1 eV, or by 0.3 for an early metal's d and 0.7 for a metal's p."}, "notes": ["Our DFT code projects the states on free atoms' orbitals, made orthogonal by Löwdin's method, and our own script averages over energy, so counts and shares are approximate.", "A shell's centre is the mean energy of the middle 80% of its filled states, over all its element's atoms, and its marks are the means around their 10% and 90% points. Its count includes its share of the bonds, so a formally empty shell has one too.", "What a shell has below the lowest energy that is counted, as in the 2s bands of N, O and F, is left out, so its count can be short.", "Energies are from the valence-band top, and states are counted down to −12 eV, or −17 for Ba 5p. A shell may have gaps between its marks, so its centre is a mean and needn't be a level. Weight in a distant band can pull a mark far out, and the centre too.", "The shares of the highest filled and the lowest empty state are means over any states that are degenerate with them. Those within 0.3 eV can differ, since a flatter band nearby can outweigh that state.", "The rest of the states lies in shells that aren't named, such as most elements' outer s, or in no orbital, as between the atoms. Most metals' empty p shells aren't projected on, so their neighbours' counts and shares take in part of that weight.", "The empty d shell of Ba is projected on for the shares, and not for the counts.", "The d shells of Ba and Y are wide enough to take in part of the neighbours' states, so their weight in the filled states can be too high.", "These states are calculated without spin–orbit coupling, which would split Ba 5p.", "The remaining notes are on the crystal's structure and ground state.", "The gap in r²SCAN is typically 20 to 30% too narrow, by our tests."], "structure": {"cell": {"a": 10.475, "b": 5.981, "c": 14.75, "beta": 90.59}, "sites": [["Ba", "4e", 0, 0.0021, 0.25], ["Ba", "8f", 0.1657, 0.4988, 0.4132], ["Y", "8f", 0.1677, 0.4979, 0.6669], ["Mo", "4a", 0, 0, 0], ["O", "4e", 0, 0.4862, 0.25], ["O", "8f", 0.065, 0.2598, 0.5623], ["O", "8f", 0.0895, 0.1951, 0.0837], ["O", "8f", 0.1494, 0.0023, 0.4239], ["O", "8f", 0.23, 0.1955, 0.7338]], "relaxed_in": "r²SCAN", "starting_structure": "a guess, made by putting other elements into another crystal's structure, and relaxing or resizing it with learned potentials"}, "values": {"filled_shells": {"Ba 5p": {"electrons_per_atom": 5.9, "centre_eV": -10.71, "lower_mark_eV": -11.0, "upper_mark_eV": -9.9}, "Y 4d": {"electrons_per_atom": 1.3, "centre_eV": -1.93, "lower_mark_eV": -5.7, "upper_mark_eV": -0.8}, "Mo 4d": {"electrons_per_atom": 3.4, "centre_eV": -4.14, "lower_mark_eV": -4.6, "upper_mark_eV": -3.6}, "O 2p": {"electrons_per_atom": 5.0, "centre_eV": -1.61, "lower_mark_eV": -4.0, "upper_mark_eV": -0.4}}, "shares_within_0.3_eV_of_the_valence_band_top_percent": {"O 2p": 93, "Ba 5d": 3, "Y 4d": 1, "the rest": 3}, "shares_within_0.3_eV_of_the_conduction_band_bottom_percent": {"Mo 4d": 58, "O 2p": 25, "Y 4d": 6, "Ba 5d": 6, "the rest": 4}, "shares_of_the_highest_filled_state_percent": {"O 2p": 93, "Ba 5d": 3, "Y 4d": 1, "the rest": 3}, "shares_of_the_lowest_empty_state_percent": {"Mo 4d": 59, "O 2p": 19, "Y 4d": 9, "Ba 5d": 8, "the rest": 5}}, "ground_state": {"method": "r²SCAN", "program": "our DFT code", "energy_above_hull_meV_per_atom": 0, "magnetic_order": "none"}, "notes_on_the_results": {"notes": ["The highest energy at which Ba 5p holds most of the states is −10.26 eV, and the next band begins 5.55 eV above that."]}, "run_times": {"this_property": ["Our DFT code, r²SCAN single point with density of states, 2 runs (30 atoms, 75 k-points, 484-point k-mesh for the density of states): 80 s to 3.3 min each on 16 vCPUs.", "Of these, the runs added for the analysis of the shells (methods run: r²SCAN) used 21 vCPU-minutes.", "Of these, the runs added for the analysis of the band edges (methods run: r²SCAN) used 53 vCPU-minutes.", "A calculation may also rest on runs that weren't added for it."]}}